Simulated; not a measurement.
{"formula": "Fr2NiH6", "space_group": "Fm-3m", "property": "Bader charges", "method": {"name": "r²SCAN, with Bader's analysis of the density", "program": "our DFT code", "known_error": "In our tests on over 100 crystals, our DFT code's and VASP's mean charges of an element differed by 0.01 e in the median, and by about 0.3 e at most, in perchlorates, where our DFT code's match a calculation with all the electrons."}, "notes": ["A Bader charge is not an oxidation state: in a salt it's usually smaller, and in an alloy it also counts how the atoms share the space.", "Our own script averages the atoms' charges, and gives any maximum of the density on a bond between two like atoms of a non-metal or metalloid to those atoms.", "The values leave out spin–orbit coupling.", "The remaining notes are on the crystal's structure and ground state.", "Nearly all the compounds of Fr from which the hull is built are copies of like elements' compounds, so a missing competing phase is likelier than usual.", "The gap in r²SCAN is typically 20 to 30% too narrow, by our tests.", "With spin–orbit coupling a gap in r²SCAN is usually too narrow, so it needn't be nearer the real one than the gap without."], "values": {"mean_charges_e": {"Fr": 0.83, "Ni": 0.41, "H": -0.35}, "mean_basin_volumes_Å3": {"Fr": 44.2, "Ni": 11.8, "H": 10.7}}, "structure": {"cell": {"a": 8.959}, "sites": [["Fr", "8c", 0.25, 0.25, 0.25], ["Ni", "4a", 0, 0, 0], ["H", "24e", 0.1674, 0, 0]], "relaxed_in": "r²SCAN", "starting_structure": "a guess, made by putting other elements into another crystal's structure, with its cell estimated from like compounds, by learned potentials and a fit to DFT's volumes"}, "ground_state": {"method": "r²SCAN", "program": "our DFT code", "energy_above_hull_meV_per_atom": 0, "magnetic_order": "none"}, "notes_on_the_results": {"notes": ["The basins leave out 9% of the cell, where the density is under 0.001 electrons per bohr³."]}, "run_times": {"this_property": ["Our DFT code, r²SCAN single point with Bader charges (9 atoms, 6×6×6 k-mesh): 14 s on 4 vCPUs (Intel Xeon)."]}}